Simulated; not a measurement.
{"material": "Fm-3m Cu(110) on Cmce Ta₃I₇(001)", "family": "metals on semiconductors and insulators", "design": {"substrate": "Ta3I7", "film": "Cu", "fit": 1}, "method": "One abrupt interface between two stoichiometric slabs in vacuum, at 0 K, with the film strained to the substrate. Indices are on the axes of each space group's standard setting. Each crystal was relaxed beforehand in r²SCAN+rVV10 in VASP. The learned potential PET-MAD ranked its faces and endings, and with D3 chose the arrangement, and but for magnetic metals and some other magnets set the film's thinning and inner displacements and each slab's far face, which DFT holds as they are. r²SCAN+rVV10 in our DFT code (PAW, 480 eV, dipole correction) relaxed up to 6 Å on each side of the interface, and the same atoms of each slab alone, for up to three pairs of endings. The values are those of the pair with the highest work of separation less the cost of its two cuts, which is the potential's less what the bare slabs gain in DFT. Band edges are those of the unstrained bulk crystals in HSE06, plus any spin–orbit shift from r²SCAN in VASP, lined up by the atoms' potentials in each slab's middle, and followed to the interface along any field there.", "check_against_measurements": {"summary": "The barriers were compared with published measurements on 249 pairs, whatever face was measured and with a pair's two barriers related by its measured gap, and were 0.45 eV off for electrons and 0.53 for holes (root mean square), with the largest misses on wide gaps. Their differences between two substrates under one metal beat predicting none, though for electrons only narrowly without the gaps of over 5 eV, but those between two metals on one substrate didn't: they were 0.44 eV off against 0.38, though 70% of those measured at 0.2 eV or more had the right sign. The works were compared with those of 62 pairs, mostly from liquid drops on ceramics or glass and then raised by 28% (the median by which the solid metals' calculated surface energies exceed their liquids' measured surface tensions), and were 0.76 J/m² too high on average, most of all on nitrides, SiC and diamond, and their differences were worse than predicting none (1.04 against 0.54 J/m²). The dipole is unchecked. Where two metals' barriers were calculated to differ by 0.65 eV or more, the measured difference was typically a third of that, so a ranking of metals is the calculation's, and may not hold in real contacts. The 25 electron barriers that were calculated at 0.6 eV or less, with 1.5 eV or more for holes, were 0.5 eV too low on average. About a fifth of the library was added after this comparison: most of its magnets, ordered alloys and semimetals, every crystal of over 24 atoms, and those with Pr, Nd or a noble gas. Eleven electron barriers with those metals, seven of them Cr's, were then 0.77 eV off, or 0.43 without Cr on BN, which was 2.2 eV too low. Three more were stopped unfinished.", "properties": {"electron barrier": {"bar": "missed, with an error in a change of substrate of 0.63 eV, against a bar of 0.40 and 1.31 for predicting no change", "least_change_taken_as_resolved": "0.65 eV"}, "hole barrier": {"bar": "missed, with an error in a change of substrate of 0.80 eV, against a bar of 0.40 and 1.71 for predicting no change", "least_change_taken_as_resolved": "0.8 eV"}}, "failed": {"a barrier's change between two metals on one substrate": "an error of 0.44 eV, against a bar of 0.40 and 0.38 for predicting no change", "work of separation": "an error in a change of 1.04 J/m², against a bar of 0.45 and 0.54 for predicting no change"}}, "known_limit": "Against measurements of liquid metals on crystals with a gap, this method's works of separation did worse than predicting no change. They are those of ideal, clean faces, and can be many times the measured ones, above all on diamond, SiC and nitrides.", "warnings": ["Only those faces of Ta₃I₇ that have small cells were tried, so it may have one of lower energy.", "Nothing tests how far the two crystals would react in time, or whether this interface could be grown. Other faces, endings or oxygen contents can give very different values."], "caution": "Some of these results are doubtful; see the notes after them.", "substrate": {"formula": "Ta3I7", "space_group": "Cmce", "lattice_lengths_A": [15.132, 14.595, 12.597], "face": "(001)", "cells_in_the_ending": 1, "outer_planes_before_relaxing": "I₂, I₂ at 0.3 Å, Ta₂ at 2.0 Å, Ta at 2.4 Å (the cut goes through a plane of I₅, and leaves it partly filled, with I₂)", "on_the_relaxed_bare_face": "each element's outermost atom lies at a depth of 0.0 Å for I and 2.0 Å for Ta", "hse06_gap_eV": 1.24, "r2scan_rvv10_gap_without_spin_orbit_coupling_eV": 0.93, "spin_orbit_coupling_included": true, "bare_ionisation_energy_eV": 5.57, "bare_electron_affinity_eV": 4.32}, "film": {"formula": "Cu", "space_group": "Fm-3m", "lattice_lengths_A": [3.569, 3.569, 3.569], "face": "(110)", "cells_in_the_ending": 1, "outer_planes_before_relaxing": "Cu, Cu at 1.3 Å, Cu at 2.5 Å", "note": "The lattice lengths are the unstrained crystal's, and the bare levels the strained film's.", "bare_work_function_eV": 4.53}, "fit": "12 cells of Cu(110) on 1 of Ta₃I₇(001), with [3-34] along [1-10], in 110.4 Å² and 200 atoms; the film is strained by +2.2% and −0.1% in the plane and −0.8% along its normal", "values": {"electron_barrier_eV": 0.52, "hole_barrier_eV": 0.72, "work_of_separation_J_per_m2": 0.52, "shortest_distance_across_A": 2.52, "interface_dipole_eV": -0.32}, "standard_errors": {}, "definitions": {"electron_barrier_eV": "The substrate's conduction edge less the Fermi level.", "hole_barrier_eV": "The Fermi level less the substrate's valence edge.", "work_of_separation_J_per_m2": "The energy to part the interface into two relaxed slabs, with the film still strained.", "shortest_distance_across_A": "The shortest distance between an atom of the substrate and one of the film.", "interface_dipole_eV": "How far joining raises the film's levels against the substrate's, from where a common vacuum level puts them."}, "search": ["the learned potential PET-MAD, with D3's dispersion, relaxed 32 placings, and has a work of separation of 0.62 J/m² for this one", "Ta₃I₇ ends, before relaxing and in one cell of its face, in I₂, I₂ at 0.3 Å, Ta₂ at 2.0 Å, Ta at 2.4 Å (the cut goes through a plane of I₅, and leaves it partly filled, with I₂)"], "other_endings": [], "bonding": "shortest distance across 2.52 Å (Cu–I, the film's atom first); contacts within 1.17 times their covalent radii and 0.7 Å of both atoms' shortest: Cu–I 6.3 per nm² at 2.52–2.96 Å", "structure": {"cell_A": [[10.512, 0.0, 0.0], [0.38, 10.505, 0.0], [0.0, 0.0, 51.84]], "symbols": "I I I I Ta Ta Ta I I I I I I Ta Ta Ta I I I I I I I I Ta Ta Ta I I I I I I Ta Ta Ta I I I I I I I I Ta Ta Ta I I I I I I Ta Ta Ta I I I I I I I I Ta Ta Ta I I I I I I Ta Ta Ta I I I I Cu Cu Cu Cu Cu Cu Cu Cu Cu Cu Cu Cu Cu Cu Cu Cu Cu Cu Cu Cu Cu Cu Cu Cu Cu Cu Cu Cu Cu Cu Cu Cu Cu Cu Cu Cu Cu Cu Cu Cu Cu Cu Cu Cu Cu Cu Cu Cu Cu Cu Cu Cu Cu Cu Cu Cu Cu Cu Cu Cu Cu Cu Cu Cu Cu Cu Cu Cu Cu Cu Cu Cu Cu Cu Cu Cu Cu Cu Cu Cu Cu Cu Cu Cu Cu Cu Cu Cu Cu Cu Cu Cu Cu Cu Cu Cu Cu Cu Cu Cu Cu Cu Cu Cu Cu Cu Cu Cu Cu Cu Cu Cu Cu Cu Cu Cu Cu Cu Cu Cu", "substrate_atoms": 80, "positions_from_the_learned_potential_A": [[1.86, 9.15, 6.52], [9.62, 6.6, 6.71], [0.45, 2.34, 6.84], [8.55, 10.26, 6.84], [10.33, 8.82, 8.51], [1.57, 0.48, 8.61], [9.44, 1.11, 8.95], [1.39, 6.82, 9.7], [4.07, 9.45, 9.61], [8.09, 7.81, 9.86], [2.85, 2.67, 9.81], [9.53, 3.7, 10.05], [6.85, 1.13, 10.08], [1.44, 9.4, 10.79], [0.56, 1.66, 11.21], [9.22, 9.99, 11.2], [4.08, 6.67, 12.82], [10.53, 8.2, 12.9], [2.31, 0.28, 12.9], [1.29, 4.11, 13.02], [6.74, 9.36, 13.02], [5.09, 2.95, 13.15], [7.76, 5.53, 13.15], [9.14, 1.42, 13.22], [6.01, 6.9, 14.85], [3.78, 4.75, 14.85], [6.51, 4.15, 15.25], [4.47, 8.95, 16.0], [1.78, 6.36, 16.0], [8.25, 7.95, 16.17], [2.65, 2.55, 16.17], [6.42, 1.55, 16.35], [9.11, 4.14, 16.35], [4.38, 6.36, 17.09], [4.88, 3.61, 17.5], [7.11, 5.76, 17.5], [1.75, 9.08, 19.12], [5.81, 7.55, 19.2], [3.13, 4.98, 19.2], [9.6, 6.4, 19.32], [4.15, 1.14, 19.32], [0.36, 2.3, 19.44], [8.58, 10.23, 19.44], [6.82, 3.83, 19.52], [10.33, 8.86, 21.15], [1.66, 0.51, 21.15], [9.45, 1.1, 21.55], [1.36, 6.81, 22.3], [4.04, 9.39, 22.3], [8.09, 7.8, 22.47], [2.8, 2.7, 22.47], [9.53, 3.7, 22.65], [6.85, 1.11, 22.65], [1.44, 9.4, 23.39], [0.57, 1.64, 23.8], [9.23, 10.0, 23.8], [4.08, 6.67, 25.42], [10.53, 8.2, 25.5], [2.31, 0.28, 25.5], [1.29, 4.11, 25.62], [6.74, 9.36, 25.62], [5.09, 2.95, 25.74], [7.76, 5.53, 25.74], [9.14, 1.42, 25.82], [6.02, 6.92, 27.43], [3.76, 4.75, 27.45], [6.5, 4.14, 27.84], [4.47, 8.97, 28.6], [1.77, 6.38, 28.63], [8.32, 7.93, 28.84], [2.62, 2.57, 28.83], [6.42, 1.53, 28.97], [9.15, 4.17, 28.99], [4.41, 6.34, 29.63], [4.9, 3.62, 30.06], [7.03, 5.72, 29.98], [6.0, 7.64, 31.79], [3.12, 4.99, 31.9], [4.0, 1.06, 31.96], [7.06, 3.73, 32.01], [1.72, 6.33, 45.32], [1.36, 8.52, 44.22], [1.72, 6.33, 42.92], [1.36, 8.52, 41.7], [1.72, 6.33, 40.47], [1.36, 8.52, 39.24], [1.72, 6.34, 38.0], [1.37, 8.53, 36.78], [1.73, 6.34, 35.5], [1.38, 8.53, 34.38], [7.88, 7.2, 45.32], [7.53, 9.39, 44.22], [7.89, 7.21, 42.92], [7.53, 9.39, 41.7], [7.88, 7.2, 40.47], [7.53, 9.39, 39.23], [7.89, 7.2, 38.01], [7.54, 9.39, 36.78], [7.9, 7.21, 35.5], [7.54, 9.4, 34.38], [10.42, 4.58, 45.32], [10.06, 6.77, 44.22], [10.42, 4.58, 42.92], [10.06, 6.76, 41.7], [10.42, 4.58, 40.47], [10.06, 6.76, 39.24], [10.42, 4.58, 38.0], [10.07, 6.77, 36.79], [10.42, 4.59, 35.48], [10.07, 6.78, 34.38], [2.44, 1.95, 45.32], [2.08, 4.14, 44.22], [2.44, 1.95, 42.92], [2.08, 4.14, 41.7], [2.44, 1.95, 40.47], [2.08, 4.14, 39.23], [2.45, 1.96, 38.01], [2.08, 4.16, 36.77], [2.44, 1.96, 35.52], [2.07, 4.13, 34.36], [6.07, 5.45, 45.32], [5.71, 7.64, 44.22], [6.07, 5.46, 42.92], [5.71, 7.64, 41.7], [6.07, 5.45, 40.47], [5.71, 7.65, 39.23], [6.07, 5.46, 38.03], [5.72, 7.66, 36.77], [6.07, 5.47, 35.56], [5.72, 7.62, 34.36], [8.6, 2.83, 45.32], [8.24, 5.02, 44.22], [8.61, 2.83, 42.92], [8.24, 5.01, 41.7], [8.6, 2.82, 40.47], [8.24, 5.01, 39.23], [8.61, 2.83, 38.01], [8.25, 5.01, 36.76], [8.62, 2.83, 35.52], [8.24, 5.04, 34.35], [0.62, 0.2, 45.32], [0.27, 2.39, 44.22], [0.63, 0.2, 42.92], [0.26, 2.39, 41.7], [0.62, 0.2, 40.47], [0.27, 2.39, 39.24], [0.64, 0.2, 38.0], [0.27, 2.4, 36.79], [0.65, 0.2, 35.47], [0.26, 2.39, 34.39], [4.25, 3.7, 45.32], [3.9, 5.89, 44.22], [4.26, 3.7, 42.92], [3.9, 5.89, 41.7], [4.25, 3.7, 40.47], [3.89, 5.9, 39.23], [4.25, 3.72, 38.03], [3.9, 5.92, 36.76], [4.25, 3.71, 35.56], [3.9, 5.87, 34.35], [6.79, 1.08, 45.32], [6.43, 3.26, 44.22], [6.79, 1.08, 42.92], [6.43, 3.26, 41.7], [6.79, 1.07, 40.47], [6.43, 3.26, 39.24], [6.8, 1.07, 38.02], [6.43, 3.26, 36.81], [6.8, 1.08, 35.52], [6.41, 3.3, 34.45], [9.7, 8.95, 45.32], [8.96, 0.64, 44.22], [9.7, 8.96, 42.92], [8.96, 0.64, 41.7], [9.7, 8.95, 40.47], [8.97, 0.63, 39.24], [9.71, 8.95, 38.0], [8.98, 0.64, 36.79], [9.71, 8.96, 35.48], [8.96, 0.65, 34.39], [5.35, 9.83, 45.32], [4.61, 1.51, 44.22], [5.35, 9.83, 42.92], [4.61, 1.51, 41.7], [5.35, 9.83, 40.47], [4.62, 1.52, 39.23], [5.35, 9.84, 38.01], [4.63, 1.52, 36.77], [5.36, 9.83, 35.51], [4.64, 1.54, 34.37], [3.54, 8.08, 45.32], [3.18, 10.27, 44.22], [3.54, 8.08, 42.92], [3.18, 10.27, 41.7], [3.54, 8.08, 40.47], [3.18, 10.27, 39.22], [3.54, 8.09, 38.0], [3.19, 10.28, 36.73], [3.54, 8.1, 35.48], [3.2, 10.3, 34.28]], "relaxed_positions_A": [[1.86, 9.15, 6.52], [9.62, 6.6, 6.71], [0.45, 2.34, 6.84], [8.55, 10.26, 6.84], [10.33, 8.82, 8.51], [1.57, 0.48, 8.61], [9.44, 1.11, 8.95], [1.39, 6.82, 9.7], [4.07, 9.45, 9.61], [8.09, 7.81, 9.86], [2.85, 2.67, 9.81], [9.53, 3.7, 10.05], [6.85, 1.13, 10.08], [1.44, 9.4, 10.79], [0.56, 1.66, 11.21], [9.22, 9.99, 11.2], [4.08, 6.67, 12.82], [10.53, 8.2, 12.9], [2.31, 0.28, 12.9], [1.29, 4.11, 13.02], [6.74, 9.36, 13.02], [5.09, 2.95, 13.15], [7.76, 5.53, 13.15], [9.14, 1.42, 13.22], [6.01, 6.9, 14.85], [3.78, 4.75, 14.85], [6.51, 4.15, 15.25], [4.47, 8.95, 16.0], [1.78, 6.36, 16.0], [8.25, 7.95, 16.17], [2.65, 2.55, 16.17], [6.42, 1.55, 16.35], [9.11, 4.14, 16.35], [4.38, 6.36, 17.09], [4.88, 3.61, 17.5], [7.11, 5.76, 17.5], [1.75, 9.08, 19.12], [5.81, 7.55, 19.2], [3.13, 4.98, 19.2], [9.6, 6.4, 19.32], [4.15, 1.14, 19.32], [0.36, 2.3, 19.44], [8.58, 10.23, 19.44], [6.82, 3.83, 19.52], [10.33, 8.86, 21.15], [1.66, 0.51, 21.15], [9.45, 1.1, 21.55], [1.36, 6.81, 22.3], [4.04, 9.39, 22.3], [8.09, 7.8, 22.47], [2.8, 2.7, 22.47], [9.53, 3.7, 22.65], [6.85, 1.11, 22.65], [1.44, 9.4, 23.39], [0.57, 1.64, 23.8], [9.23, 10.0, 23.8], [4.08, 6.67, 25.42], [10.53, 8.2, 25.5], [2.31, 0.28, 25.5], [1.29, 4.11, 25.62], [6.74, 9.36, 25.62], [5.09, 2.95, 25.74], [7.76, 5.53, 25.74], [9.14, 1.42, 25.82], [6.02, 6.94, 27.42], [3.74, 4.74, 27.43], [6.48, 4.17, 27.85], [4.48, 9.0, 28.62], [1.76, 6.38, 28.63], [8.32, 7.96, 28.85], [2.63, 2.57, 28.84], [6.43, 1.57, 28.96], [9.14, 4.19, 28.97], [4.46, 6.29, 29.54], [4.89, 3.64, 30.11], [7.06, 5.76, 30.03], [5.99, 7.7, 31.81], [3.11, 5.02, 31.93], [4.04, 1.12, 31.96], [7.09, 3.74, 32.01], [1.73, 6.33, 45.35], [1.37, 8.52, 44.24], [1.73, 6.34, 42.95], [1.37, 8.52, 41.73], [1.73, 6.33, 40.5], [1.37, 8.52, 39.26], [1.73, 6.34, 38.01], [1.37, 8.52, 36.78], [1.72, 6.34, 35.49], [1.37, 8.53, 34.35], [7.89, 7.21, 45.35], [7.54, 9.4, 44.24], [7.9, 7.21, 42.95], [7.53, 9.4, 41.73], [7.89, 7.21, 40.5], [7.54, 9.39, 39.26], [7.89, 7.2, 38.02], [7.54, 9.39, 36.78], [7.91, 7.2, 35.5], [7.55, 9.39, 34.35], [10.43, 4.58, 45.35], [10.07, 6.77, 44.24], [10.43, 4.58, 42.95], [10.07, 6.77, 41.73], [10.43, 4.58, 40.5], [10.06, 6.77, 39.26], [10.42, 4.58, 38.01], [10.07, 6.77, 36.79], [10.42, 4.58, 35.46], [10.07, 6.78, 34.35], [2.45, 1.96, 45.35], [2.09, 4.14, 44.24], [2.45, 1.96, 42.95], [2.09, 4.14, 41.73], [2.45, 1.95, 40.5], [2.08, 4.14, 39.26], [2.45, 1.96, 38.02], [2.08, 4.16, 36.77], [2.43, 1.96, 35.51], [2.07, 4.13, 34.33], [6.08, 5.46, 45.35], [5.72, 7.65, 44.24], [6.08, 5.46, 42.95], [5.72, 7.64, 41.73], [6.08, 5.46, 40.5], [5.71, 7.65, 39.25], [6.07, 5.46, 38.04], [5.71, 7.65, 36.77], [6.07, 5.47, 35.56], [5.74, 7.61, 34.36], [8.61, 2.83, 45.35], [8.25, 5.02, 44.24], [8.61, 2.83, 42.95], [8.25, 5.02, 41.73], [8.61, 2.83, 40.5], [8.25, 5.02, 39.26], [8.62, 2.82, 38.02], [8.25, 5.01, 36.78], [8.62, 2.82, 35.52], [8.26, 5.03, 34.35], [0.63, 0.2, 45.35], [0.27, 2.39, 44.24], [0.64, 0.21, 42.95], [0.27, 2.39, 41.73], [0.63, 0.2, 40.5], [0.28, 2.39, 39.26], [0.64, 0.2, 38.01], [0.28, 2.39, 36.79], [0.64, 0.2, 35.47], [0.26, 2.39, 34.36], [4.26, 3.71, 45.35], [3.91, 5.9, 44.24], [4.27, 3.71, 42.95], [3.9, 5.89, 41.73], [4.26, 3.7, 40.5], [3.9, 5.9, 39.25], [4.25, 3.72, 38.04], [3.89, 5.91, 36.76], [4.25, 3.7, 35.55], [3.91, 5.86, 34.33], [6.8, 1.08, 45.35], [6.44, 3.27, 44.24], [6.8, 1.08, 42.95], [6.44, 3.27, 41.73], [6.79, 1.08, 40.5], [6.44, 3.26, 39.27], [6.8, 1.07, 38.03], [6.44, 3.26, 36.81], [6.81, 1.07, 35.51], [6.42, 3.29, 34.44], [9.71, 8.96, 45.35], [8.97, 0.64, 44.24], [9.71, 8.96, 42.95], [8.97, 0.64, 41.73], [9.71, 8.96, 40.5], [8.98, 0.63, 39.27], [9.71, 8.95, 38.01], [8.98, 0.63, 36.79], [9.72, 8.96, 35.47], [8.97, 0.63, 34.37], [5.36, 9.83, 45.35], [4.62, 1.52, 44.24], [5.36, 9.84, 42.95], [4.62, 1.52, 41.73], [5.36, 9.83, 40.5], [4.62, 1.52, 39.26], [5.36, 9.84, 38.02], [4.63, 1.51, 36.77], [5.37, 9.82, 35.5], [4.63, 1.53, 34.37], [3.54, 8.08, 45.35], [3.19, 10.27, 44.24], [3.55, 8.09, 42.95], [3.19, 10.27, 41.73], [3.54, 8.08, 40.5], [3.18, 10.27, 39.25], [3.54, 8.09, 38.01], [3.19, 10.27, 36.74], [3.54, 8.09, 35.46], [3.19, 10.29, 34.29]], "largest_force_eV_per_A": 0.022}, "notes_on_the_results": {"warnings": ["Ta₃I₇'s bare levels, and so the dipole, are those of its partly filled plane, and may be far from a real surface's. So may the line-up, where the crystals hardly bond."]}, "run_times": ["structure search with the learned potential PET-MAD and D3 (200 atoms): 368 s on 16 vCPUs (AMD EPYC).", "r²SCAN+rVV10 potentials and edges of a bulk crystal in our DFT code (40 atoms): 30 s on 16 vCPUs (Intel Xeon).", "HSE06 band edges of a bulk crystal in our DFT code (40 atoms): 36 s on 60 vCPUs (AMD EPYC).", "r²SCAN+rVV10 relaxation of a slab in our DFT code, 3 runs (80 to 200 atoms): 113 to 2,205 s each on 16 vCPUs (AMD EPYC).", "r²SCAN+rVV10 single point of a slab in our DFT code (200 atoms): 729 s on 60 vCPUs (AMD EPYC).", "r²SCAN+rVV10 single point of a slab in our DFT code, 2 runs (80 to 120 atoms): 274 to 340 s each on 16 vCPUs (AMD EPYC)."]}